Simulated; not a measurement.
{"material": "P-6m2 WN(0001) on R-3 BaSnF₆(11-20)", "family": "metals on semiconductors and insulators", "design": {"substrate": "BaSnF6", "film": "WN", "fit": 1}, "method": "One abrupt interface between two stoichiometric slabs in vacuum, at 0 K, with the film strained to the substrate. Indices are on the axes of each space group's standard setting. Each crystal was relaxed beforehand in r²SCAN+rVV10 in VASP. The learned potential PET-MAD ranked its faces and endings, and with D3 chose the arrangement, and but for magnetic metals and some other magnets set the film's thinning and inner displacements and each slab's far face, which DFT holds as they are. r²SCAN+rVV10 in our DFT code (PAW, 480 eV, dipole correction) relaxed up to 6 Å on each side of the interface, and the same atoms of each slab alone, for up to three pairs of endings. The values are those of the pair with the highest work of separation less the cost of its two cuts, which is the potential's less what the bare slabs gain in DFT. Band edges are those of the unstrained bulk crystals in HSE06, plus any spin–orbit shift from r²SCAN in VASP, lined up by the atoms' potentials in each slab's middle, and followed to the interface along any field there.", "check_against_measurements": {"summary": "The barriers were compared with published measurements on 249 pairs, whatever face was measured and with a pair's two barriers related by its measured gap, and were 0.45 eV off for electrons and 0.53 for holes (root mean square), with the largest misses on wide gaps. Their differences between two substrates under one metal beat predicting none, though for electrons only narrowly without the gaps of over 5 eV, but those between two metals on one substrate didn't: they were 0.44 eV off against 0.38, though 70% of those measured at 0.2 eV or more had the right sign. The works were compared with those of 62 pairs, mostly from liquid drops on ceramics or glass and then raised by 28% (the median by which the solid metals' calculated surface energies exceed their liquids' measured surface tensions), and were 0.76 J/m² too high on average, most of all on nitrides, SiC and diamond, and their differences were worse than predicting none (1.04 against 0.54 J/m²). The dipole is unchecked. Where two metals' barriers were calculated to differ by 0.65 eV or more, the measured difference was typically a third of that, so a ranking of metals is the calculation's, and may not hold in real contacts. The 25 electron barriers that were calculated at 0.6 eV or less, with 1.5 eV or more for holes, were 0.5 eV too low on average. About a fifth of the library was added after this comparison: most of its magnets, ordered alloys and semimetals, every crystal of over 24 atoms, and those with Pr, Nd or a noble gas. Eleven electron barriers with those metals, seven of them Cr's, were then 0.77 eV off, or 0.43 without Cr on BN, which was 2.2 eV too low. Three more were stopped unfinished.", "properties": {"electron barrier": {"bar": "missed, with an error in a change of substrate of 0.63 eV, against a bar of 0.40 and 1.31 for predicting no change", "least_change_taken_as_resolved": "0.65 eV"}, "hole barrier": {"bar": "missed, with an error in a change of substrate of 0.80 eV, against a bar of 0.40 and 1.71 for predicting no change", "least_change_taken_as_resolved": "0.8 eV"}}, "failed": {"a barrier's change between two metals on one substrate": "an error of 0.44 eV, against a bar of 0.40 and 0.38 for predicting no change", "work of separation": "an error in a change of 1.04 J/m², against a bar of 0.45 and 0.54 for predicting no change"}}, "known_limit": "Against measurements of liquid metals on crystals with a gap, this method's works of separation did worse than predicting no change. They are those of ideal, clean faces, and can be many times the measured ones, above all on diamond, SiC and nitrides.", "warnings": ["Nothing tests how far the two crystals would react in time, or whether this interface could be grown. Other faces, endings or oxygen contents can give very different values."], "substrate": {"formula": "BaSnF6", "space_group": "R-3", "lattice_lengths_A": [7.32, 7.32, 7.318], "face": "(11-20)", "cells_in_the_ending": 1, "outer_planes_before_relaxing": "F, F at 0.4 Å, F at 1.1 Å, BaSn at 1.5 Å", "on_the_relaxed_bare_face": "each element's outermost atom lies at a depth of 0.0 Å for F, 1.4 Å for Sn and 1.6 Å for Ba", "hse06_gap_eV": 7.75, "r2scan_rvv10_gap_without_spin_orbit_coupling_eV": 6.27, "spin_orbit_coupling_included": true, "bare_ionisation_energy_eV": 11.16, "bare_electron_affinity_eV": 3.41}, "film": {"formula": "WN", "space_group": "P-6m2", "lattice_lengths_A": [2.845, 2.845, 2.888], "face": "(0001)", "cells_in_the_ending": 1, "outer_planes_before_relaxing": "W, N at 1.4 Å, W at 2.9 Å", "on_the_relaxed_bare_face": "each element's outermost atom lies at a depth of 0.0 Å for W and 1.4 Å for N", "note": "The lattice lengths are the unstrained crystal's, and the bare levels the strained film's.", "bare_work_function_eV": 5.33}, "fit": "9 cells of WN(0001) on 2 of BaSnF₆(11-20), with [10-10] along [1-10-1], in 61.9 Å² and 152 atoms; the film is strained by −1.0% and −1.0% in the plane and +0.9% along its normal", "values": {"electron_barrier_eV": 0.64, "hole_barrier_eV": 7.11, "work_of_separation_J_per_m2": 0.68, "shortest_distance_across_A": 2.17, "interface_dipole_eV": 1.28}, "standard_errors": {}, "definitions": {"electron_barrier_eV": "The substrate's conduction edge less the Fermi level.", "hole_barrier_eV": "The Fermi level less the substrate's valence edge.", "work_of_separation_J_per_m2": "The energy to part the interface into two relaxed slabs, with the film still strained.", "shortest_distance_across_A": "The shortest distance between an atom of the substrate and one of the film.", "interface_dipole_eV": "How far joining raises the film's levels against the substrate's, from where a common vacuum level puts them."}, "search": ["the learned potential PET-MAD, with D3's dispersion, relaxed 32 placings of 2 pairs of endings, and has a work of separation of 0.59 J/m² for this one", "BaSnF₆ ends, before relaxing and in one cell of its face, in F, F at 0.4 Å, F at 1.1 Å, BaSn at 1.5 Å", "WN ends, before relaxing and in one cell of its face, in W, N at 1.4 Å, W at 2.9 Å"], "other_endings": ["in the same DFT with WN ending in N, W at 1.4 Å, N at 2.9 Å, which ranks 0.40 J/m² behind: electron barrier 3.84 eV, hole barrier 3.91 eV, dipole −0.05 eV and work of separation 0.30 J/m², with a bare work function of 7.20 eV for WN and N–F nearest across (its joined cell's furthest atom, of N, moved 0.34 Å)"], "bonding": "shortest distance across 2.17 Å (W–F, the film's atom first); contacts within 1.17 times their covalent radii and 0.7 Å of both atoms' shortest: W–F 6.5 per nm² at 2.17–2.37 Å, W–Ba 3.2 per nm² at 3.62–3.89 Å", "structure": {"cell_A": [[4.88, 0.0, 0.0], [2.437, 12.676, 0.0], [0.0, 0.0, 43.2]], "symbols": "F F F Ba Sn F F F F F F Ba Sn F F F F F F Ba Sn F F F F F F Ba Sn F F F F F F Ba Sn F F F F F F Ba Sn F F F F F F Ba Sn F F F F F F Ba Sn F F F F F F Ba Sn F F F F F F Ba Sn F F F N W N W N W N W N W N W N W N W N W N W N W N W N W N W N W N W N W N W N W N W N W N W N W N W N W N W N W N W N W N W N W N W N W N W N W N W", "substrate_atoms": 80, "positions_from_the_learned_potential_A": [[0.85, 2.13, 6.86], [3.31, 3.86, 7.17], [1.04, 4.99, 7.85], [3.68, 6.33, 8.44], [1.8, 3.18, 8.22], [2.62, 1.41, 8.65], [5.19, 2.67, 9.42], [2.73, 4.04, 9.78], [5.16, 5.48, 10.54], [4.01, 0.5, 10.96], [1.76, 1.79, 11.61], [4.26, 3.17, 11.97], [1.22, 6.33, 12.05], [1.9, 4.52, 12.45], [4.52, 5.83, 13.12], [3.39, 0.87, 13.54], [0.88, 2.3, 14.19], [3.4, 3.68, 14.61], [1.15, 4.98, 15.28], [3.66, 6.34, 15.7], [1.83, 3.17, 15.7], [2.51, 1.36, 16.11], [5.13, 2.66, 16.78], [2.78, 4.04, 17.2], [5.15, 5.47, 17.85], [4.01, 0.51, 18.27], [1.76, 1.81, 18.94], [4.27, 3.16, 19.21], [1.22, 6.34, 19.34], [1.88, 4.53, 19.81], [4.56, 5.85, 20.49], [3.38, 0.89, 20.85], [0.92, 2.32, 21.67], [3.49, 3.76, 21.82], [1.31, 4.93, 23.04], [2.54, 12.67, 22.96], [2.1, 3.1, 23.02], [2.84, 1.32, 23.41], [0.74, 2.45, 24.33], [3.42, 3.84, 24.35], [4.51, 8.47, 6.86], [2.09, 10.2, 7.17], [4.7, 11.33, 7.85], [2.45, 12.66, 8.44], [5.46, 9.52, 8.22], [6.28, 7.75, 8.65], [3.97, 9.0, 9.42], [6.39, 10.38, 9.78], [3.94, 11.82, 10.54], [2.79, 6.84, 10.96], [5.42, 8.13, 11.61], [3.04, 9.51, 11.97], [4.88, 12.67, 12.05], [5.56, 10.86, 12.45], [3.3, 12.16, 13.12], [2.17, 7.21, 13.54], [4.54, 8.63, 14.19], [2.18, 10.02, 14.61], [4.81, 11.32, 15.28], [7.32, 12.68, 15.7], [5.49, 9.51, 15.7], [6.17, 7.69, 16.11], [3.91, 8.99, 16.78], [6.44, 10.38, 17.2], [3.93, 11.8, 17.85], [2.79, 6.85, 18.27], [5.42, 8.15, 18.94], [3.02, 9.53, 19.23], [2.44, 0.0, 19.33], [5.53, 10.87, 19.81], [3.29, 12.2, 20.42], [2.09, 7.15, 20.94], [4.41, 8.58, 21.59], [2.1, 9.98, 21.99], [4.72, 11.38, 22.49], [3.74, 6.33, 22.99], [5.33, 9.58, 22.98], [5.99, 7.86, 23.72], [3.71, 9.34, 24.2], [6.2, 10.7, 24.4], [1.82, 0.93, 36.34], [3.44, 0.93, 35.19], [1.82, 0.93, 33.66], [3.45, 0.93, 32.28], [1.82, 0.93, 30.83], [3.45, 0.95, 29.38], [1.79, 0.98, 28.01], [3.43, 0.91, 26.58], [6.7, 12.2, 36.34], [3.44, 12.2, 35.19], [6.7, 12.2, 33.66], [3.44, 12.2, 32.28], [6.71, 12.2, 30.83], [3.46, 12.19, 29.37], [6.68, 12.18, 28.01], [3.45, 12.23, 26.58], [1.82, 9.38, 36.34], [3.44, 9.38, 35.19], [1.82, 9.38, 33.66], [3.44, 9.38, 32.28], [1.83, 9.38, 30.84], [3.46, 9.4, 29.38], [1.88, 9.4, 27.95], [3.54, 9.35, 26.46], [4.26, 10.79, 36.34], [5.88, 10.79, 35.19], [4.26, 10.79, 33.66], [5.88, 10.79, 32.28], [4.26, 10.8, 30.83], [5.9, 10.78, 29.39], [4.32, 10.76, 27.96], [5.95, 10.82, 26.5], [1.82, 6.56, 36.34], [3.44, 6.57, 35.19], [1.82, 6.57, 33.66], [3.44, 6.56, 32.28], [1.82, 6.57, 30.83], [3.45, 6.58, 29.38], [1.8, 6.57, 28.05], [3.45, 6.56, 26.6], [4.26, 7.97, 36.34], [5.88, 7.97, 35.19], [4.26, 7.97, 33.66], [5.88, 7.97, 32.28], [4.27, 7.98, 30.83], [5.9, 8.01, 29.37], [4.28, 8.01, 27.98], [5.93, 7.91, 26.54], [1.82, 3.75, 36.34], [3.44, 3.75, 35.19], [1.82, 3.75, 33.66], [3.45, 3.75, 32.28], [1.82, 3.75, 30.84], [3.44, 3.74, 29.4], [1.84, 3.72, 27.98], [3.42, 3.79, 26.5], [4.26, 5.15, 36.34], [1.0, 5.16, 35.19], [4.26, 5.16, 33.66], [1.0, 5.16, 32.28], [4.26, 5.16, 30.83], [1.01, 5.14, 29.39], [4.24, 5.12, 28.03], [5.86, 5.21, 26.6], [4.26, 2.34, 36.34], [1.0, 2.34, 35.19], [4.26, 2.34, 33.66], [1.01, 2.34, 32.28], [4.26, 2.33, 30.84], [1.0, 2.36, 29.39], [4.27, 2.37, 27.97], [0.98, 2.31, 26.48]], "relaxed_positions_A": [[0.85, 2.13, 6.86], [3.31, 3.86, 7.17], [1.04, 4.99, 7.85], [3.68, 6.33, 8.44], [1.8, 3.18, 8.22], [2.62, 1.41, 8.65], [5.19, 2.67, 9.42], [2.73, 4.04, 9.78], [5.16, 5.48, 10.54], [4.01, 0.5, 10.96], [1.76, 1.79, 11.61], [4.26, 3.17, 11.97], [1.22, 6.33, 12.05], [1.9, 4.52, 12.45], [4.52, 5.83, 13.12], [3.39, 0.87, 13.54], [0.88, 2.3, 14.19], [3.4, 3.68, 14.61], [1.15, 4.98, 15.28], [3.66, 6.34, 15.7], [1.83, 3.17, 15.7], [2.51, 1.36, 16.11], [5.13, 2.66, 16.78], [2.78, 4.04, 17.2], [5.15, 5.47, 17.85], [4.01, 0.51, 18.27], [1.76, 1.81, 18.94], [4.29, 3.17, 19.35], [1.22, 6.34, 19.35], [1.89, 4.53, 19.75], [4.56, 5.84, 20.48], [3.4, 0.89, 20.82], [0.9, 2.35, 21.66], [3.41, 3.77, 21.82], [1.23, 4.92, 22.98], [2.55, 12.67, 22.94], [2.04, 3.12, 23.08], [2.79, 1.3, 23.33], [0.69, 2.38, 24.34], [3.42, 3.87, 24.35], [4.51, 8.47, 6.86], [2.09, 10.2, 7.17], [4.7, 11.33, 7.85], [2.45, 12.66, 8.44], [5.46, 9.52, 8.22], [6.28, 7.75, 8.65], [3.97, 9.0, 9.42], [6.39, 10.38, 9.78], [3.94, 11.82, 10.54], [2.79, 6.84, 10.96], [5.42, 8.13, 11.61], [3.04, 9.51, 11.97], [4.88, 12.67, 12.05], [5.56, 10.86, 12.45], [3.3, 12.16, 13.12], [2.17, 7.21, 13.54], [4.54, 8.63, 14.19], [2.18, 10.02, 14.61], [4.81, 11.32, 15.28], [7.32, 12.68, 15.7], [5.49, 9.51, 15.7], [6.17, 7.69, 16.11], [3.91, 8.99, 16.78], [6.44, 10.38, 17.2], [3.93, 11.8, 17.85], [2.79, 6.85, 18.27], [5.42, 8.15, 18.94], [3.03, 9.51, 19.37], [2.44, 0.0, 19.34], [5.54, 10.87, 19.75], [3.27, 12.2, 20.37], [2.14, 7.18, 20.88], [4.42, 8.61, 21.57], [2.09, 10.0, 21.96], [4.71, 11.32, 22.4], [3.63, 6.38, 23.07], [5.35, 9.56, 23.03], [6.04, 7.77, 23.5], [3.7, 9.28, 24.15], [6.19, 10.77, 24.38], [1.84, 0.92, 36.44], [3.47, 0.93, 35.3], [1.84, 0.93, 33.76], [3.47, 0.93, 32.38], [1.84, 0.92, 30.95], [3.47, 0.95, 29.48], [1.8, 0.98, 28.07], [3.42, 0.91, 26.66], [6.72, 12.19, 36.44], [3.47, 12.2, 35.3], [6.72, 12.2, 33.76], [3.47, 12.19, 32.38], [6.73, 12.2, 30.94], [3.47, 12.17, 29.47], [6.69, 12.18, 28.08], [3.46, 12.2, 26.69], [1.84, 9.38, 36.44], [3.47, 9.38, 35.3], [1.84, 9.38, 33.76], [3.47, 9.38, 32.38], [1.84, 9.38, 30.95], [3.47, 9.4, 29.46], [1.89, 9.41, 27.99], [3.56, 9.35, 26.51], [4.28, 10.78, 36.44], [5.91, 10.79, 35.3], [4.28, 10.79, 33.76], [5.91, 10.79, 32.38], [4.28, 10.79, 30.95], [5.9, 10.76, 29.48], [4.33, 10.74, 28.0], [5.97, 10.78, 26.55], [1.84, 6.56, 36.44], [3.47, 6.56, 35.3], [1.84, 6.56, 33.76], [3.47, 6.56, 32.38], [1.84, 6.56, 30.95], [3.48, 6.57, 29.5], [1.83, 6.57, 28.12], [3.45, 6.57, 26.69], [4.28, 7.97, 36.44], [5.91, 7.97, 35.3], [4.28, 7.97, 33.76], [5.91, 7.97, 32.38], [4.28, 7.97, 30.95], [5.9, 8.01, 29.49], [4.29, 8.01, 28.05], [5.95, 7.93, 26.63], [1.84, 3.74, 36.44], [3.47, 3.74, 35.3], [1.84, 3.74, 33.76], [3.47, 3.74, 32.38], [1.84, 3.75, 30.95], [3.45, 3.72, 29.47], [1.84, 3.72, 28.01], [3.43, 3.77, 26.56], [4.28, 5.15, 36.44], [1.03, 5.15, 35.3], [4.28, 5.15, 33.76], [1.03, 5.15, 32.38], [4.28, 5.15, 30.95], [1.02, 5.12, 29.49], [4.26, 5.11, 28.08], [5.88, 5.21, 26.67], [4.28, 2.33, 36.44], [1.03, 2.34, 35.3], [4.28, 2.34, 33.76], [1.03, 2.34, 32.38], [4.28, 2.33, 30.95], [1.01, 2.37, 29.48], [4.27, 2.37, 28.01], [0.98, 2.33, 26.56]], "largest_force_eV_per_A": 0.056}, "run_times": ["structure search with the learned potential PET-MAD and D3 (152 atoms): 278 s on 16 vCPUs (AMD EPYC).", "r²SCAN+rVV10 potentials and edges of a bulk crystal in our DFT code (8 atoms): 6 s on 16 vCPUs (AMD EPYC).", "HSE06 band edges of a bulk crystal in our DFT code (8 atoms): 8 s on 16 vCPUs (AMD EPYC).", "r²SCAN+rVV10 relaxation of a slab in our DFT code, 5 runs (72 to 152 atoms): 99 to 1,018 s each on 16 vCPUs (Intel Xeon).", "r²SCAN+rVV10 single point of a slab in our DFT code, 2 runs (152 atoms): 197 to 261 s each on 60 vCPUs (AMD EPYC, Intel Xeon).", "r²SCAN+rVV10 single point of a slab in our DFT code, 3 runs (72 to 80 atoms): 79 to 198 s each on 16 vCPUs (Intel Xeon)."]}